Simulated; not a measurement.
{"subject": "Diffusion of Si along the coincidence interface of Ru(0001) with Ti-terminated TiN(111)", "series": ["Solutes and the host's own atoms diffusing along the coincidence interface of Ru(0001) with Ti-terminated TiN(111), in which the moving element changes", "Diffusion of Si along interfaces of Ru (hcp), in which the liner or cap changes"], "method": "Plane-wave PAW r²SCAN, at a cutoff of 510 eV, with no spin–orbit coupling, zero-point energy, tunnelling or entropy. The periodic cell has 187 sites and one defect, 10.8 Å from its images. Its size is fixed, as are the atoms at its second interface, 12.9 Å away through the Ru and 9.5 Å on the other side. The perfect crystal's cell has 96 sites, and meshes that are about as dense. A learned potential proposed the defect's forms and the hops between them, some of several atoms at once, from 4.5 Å into the Ru, where heights are negative, to 1.0 Å beyond the interface. The guest wasn't tried on the sites of the TiN or inside that, where it may lie lower. An optimiser of ours then relaxed on r²SCAN's forces the forms that might be lowest, and the forms and saddles of the lowest routes, aiming at 0.03 eV/Å, on 4 k-points and with a Gaussian smearing of 0.25 eV. Those runs had no spin. It passed by those of the host's hops that the potential, corrected by the case's DFT results, put about 0.3 eV or more under their route's top. Hops in which atoms pass from site to site in a ring round the cell were left out. Each relaxed hop was traced from end to end, in steps that move no atom by more than about 1 Å, so a short one may have no points but its ends and its top. No frequencies were calculated. Each energy is a single point on 25 k-points, with a search for lower electronic states, extrapolated from a smearing of 0.15 eV. There the program solves a few k-points and interpolates to the rest, and the search's trials take a coarser mesh. The other methods are such single points on r²SCAN's deciding structures, on 25 k-points, scaled to their own volume of Ru: PBEsol (480 eV, lengths × 0.9954) and RPBE (480 eV, lengths × 1.0116). Lengths, charges and moments are r²SCAN's. A route is a chain of hops that carries Si on without end, at least partly along the named direction, and its migration barrier is its highest point over that defect's lowest form. A guest and its vacancy or extra atom travel together, within about half the cell's width, so routes on which they part are left out. Each activation energy counts from the lowest state in its own cell, so where the interface binds the mover it can have a higher one than the crystal and still carry more. An activation energy adds the cost of forming that defect from the lowest state of Si in the same cell, with the host's atoms taken from or given to the perfect crystal.", "known_errors": "In random cases without a gap, a second search, twice as hard and on another potential, changed the easiest direction's value by 0.03 eV on average (2% of the mean value), and by over 0.1 eV in 4 of 32, and the other direction's by 0.02 eV on average (1% of the mean value), and by over 0.1 eV in 3 of 32. In tests, mostly of metals' grain boundaries, a new search in a cell of about twice the area changed the easiest direction's value by 0.15 eV on average (8% of the mean value), and by over 0.1 eV in 7 of 12, and the other direction's by 0.13 eV on average (6% of the mean value), and by over 0.1 eV in 3 of 11. One ordered boundary or interface at 0 K isn't a real one, which is more disordered and has many routes.", "lab_check": "This sort missed its lab check, of activation energies along wires' interfaces. Differences between liners or caps were off by 0.39 eV, or 128% of their measured size. Real liners and caps are often amorphous, and ours are crystals.", "clean_interface": {"method": "r²SCAN", "surface_cells_of_wire_and_partner": [16, 13], "angle_between_their_shortest_lattice_vectors_deg": 13.9, "wire_strain_percent": 0, "partner_principal_strains_percent": [0.3, 0.3], "wire_thickness_A": 12.9, "partner_thickness_A": 9.5, "wire_atoms_in_a_full_layer": 16, "wire_atoms_added_at_the_interface": 0, "wires_outer_layers": [{"atoms": 16, "spacing_from_the_partners_first_layer_A": 2.24}], "pairs_across_the_interface": {"Ru-N": {"shortest_A": 3.45}, "Ru-Ti": {"shortest_A": 2.41, "within_3.67_A": {"pairs_per_nm2": 53.3, "mean_A": 2.99}}}, "work_of_separation_J_m2": 5.19, "work_of_parting_one_layer_within_the_wire_J_m2": 4.95, "found_by": "learned potentials' searches over translations and the number of the wire's atoms, with the lowest forms relaxed in r²SCAN. The orientation and termination were chosen, and the interface was kept sharp."}, "in_the_perfect_crystal": [{"defect": "Si on a site", "searched": {"PET-MAD": {"starts": 5, "forms": 1}, "r²SCAN": {"forms": 1}}, "forms": [{"form": "A", "Si": {"neighbours_A": {"Ru": [2.64, 2.64, 2.64, 2.64, 2.64, 2.64, 2.71, 2.71, 2.71, 2.71, 2.71, 2.71]}, "next_atom_beyond_those_A": 3.78, "Voronoi_volume_A3": 13.5, "from_the_nearest_Ru_site_A": 0.0, "Bader_charge_e": 0.35}, "over_the_lowest_form_eV": {"r²SCAN": 0.0}}], "lowest_form_over_the_lowest_state_of_Si_here_eV": {"r²SCAN": 0.0, "PBEsol": 0.0, "RPBE": 0.0}}, {"defect": "Si in place of Ru, with one Ru vacancy", "searched": {"PET-MAD": {"starts": 40, "forms": 11, "paths": 30}, "r²SCAN": {"forms": 4, "paths": 2, "further_tops_looked_at": 1}}, "forms": [{"form": "A", "Si": {"neighbours_A": {"Ru": [2.61, 2.61, 2.65, 2.66, 2.66, 2.66, 2.66, 2.7, 2.7, 2.73, 2.73]}, "next_atom_beyond_those_A": 3.77, "Voronoi_volume_A3": 14.5, "from_the_nearest_Ru_site_A": 0.02, "Bader_charge_e": 0.31}, "emptiest_Ru_site_before_it_was_emptied": {"neighbours_A": {"Ru": [2.64, 2.64, 2.64, 2.64, 2.64, 2.64, 2.7, 2.7, 2.7, 2.7, 2.7, 2.7]}, "next_atom_beyond_those_A": 3.78, "Voronoi_volume_A3": 13.5}, "nearest_atom_to_that_site_now_A": 2.6, "Si_to_that_A": 2.62, "over_the_lowest_form_eV": {"r²SCAN": 0.0}}, {"form": "B", "Si": {"neighbours_A": {"Ru": [2.63, 2.63, 2.63, 2.63, 2.64, 2.64, 2.66, 2.68, 2.73, 2.74, 2.75]}, "next_atom_beyond_those_A": 3.75, "Voronoi_volume_A3": 14.5, "from_the_nearest_Ru_site_A": 0.04, "Bader_charge_e": 0.3}, "emptiest_Ru_site_before_it_was_emptied": {"neighbours_A": {"Ru": [2.64, 2.64, 2.64, 2.64, 2.64, 2.64, 2.7, 2.7, 2.7, 2.7, 2.7, 2.7]}, "next_atom_beyond_those_A": 3.78, "Voronoi_volume_A3": 13.5}, "nearest_atom_to_that_site_now_A": 2.61, "Si_to_that_A": 2.71, "over_the_lowest_form_eV": {"r²SCAN": 0.09}}], "lowest_form_over_the_lowest_state_of_Si_here_eV": {"r²SCAN": 2.53, "PBEsol": 2.74, "RPBE": 2.38}, "main_hops": [{"hop": 1, "between_forms": ["A", "A"], "atoms_that_move_A": [["Si", 2.6]], "Si_at_the_top": {"neighbours_A": {"Ru": [2.37, 2.37, 2.37, 2.37]}, "next_atom_beyond_those_A": 2.99, "Voronoi_volume_A3": 16.8, "Bader_charge_e": 0.76}, "top_over_its_two_ends_eV": {"r²SCAN": [0.66, 0.66]}, "top_over_the_lowest_form_eV": {"r²SCAN": 0.66}}, {"hop": 2, "between_forms": ["A", "B"], "atoms_that_move_A": [["Ru", 2.58]], "Ru_at_the_top": {"neighbours_A": {"Si": [2.35], "Ru": [2.42, 2.5, 2.63, 2.79, 2.83]}, "next_atom_beyond_those_A": 3.06, "Voronoi_volume_A3": 17.2, "Bader_charge_e": -0.17}, "top_over_its_two_ends_eV": {"r²SCAN": [1.79, 1.7]}, "top_over_the_lowest_form_eV": {"r²SCAN": 1.79}}], "lowest_route_in_any_direction": {"hops_in_a_repeat": 6, "repeat_A": 4.26, "highest_hop": 2, "migration_barrier_eV": {"r²SCAN": 1.79, "PBEsol": 1.89, "RPBE": 1.64}}}, {"defect": "Si as an interstitial, or on a site beside an interstitial Ru atom", "not_calculated": "The learned potential put this defect's forms, and any routes that it found, over 1 eV above another's."}], "at_the_interface": [{"defect": "Si on a site", "searched": {"PET-MAD": {"starts": 28, "forms": 12}, "r²SCAN": {"forms": 4}}, "forms": [{"form": "A", "Si": {"height_A": -1.44, "neighbours_A": {"Ru": [2.43, 2.45, 2.5, 2.61, 2.68, 2.69, 2.7, 2.72, 2.79], "Ti": [2.55]}, "next_atom_beyond_those_A": 3.54, "Voronoi_volume_A3": 13.6, "from_the_nearest_Ru_site_A": 0.24, "Bader_charge_e": 0.12}, "over_the_lowest_form_eV": {"r²SCAN": 0.0}}], "lowest_form_over_the_lowest_state_of_Si_here_eV": {"r²SCAN": 0.0, "PBEsol": 0.0, "RPBE": 0.0}}, {"defect": "Si in place of Ru, with one Ru vacancy", "searched": {"PET-MAD": {"starts": 292, "forms": 263, "paths": 345}, "r²SCAN": {"forms": 25, "paths": 12, "further_tops_looked_at": 8}}, "forms": [{"form": "A", "Si": {"height_A": -1.39, "neighbours_A": {"Ru": [2.42, 2.49, 2.54, 2.57, 2.6, 2.64, 2.81, 2.91], "Ti": [2.56]}, "next_atom_beyond_those_A": 3.42, "Voronoi_volume_A3": 14.7, "from_the_nearest_Ru_site_A": 0.21, "Bader_charge_e": 0.03}, "emptiest_Ru_site_before_it_was_emptied": {"height_A": -1.21, "neighbours_A": {"Ti": [2.41], "Ru": [2.59, 2.59, 2.63, 2.67, 2.67, 2.68, 2.68, 2.69, 2.75]}, "next_atom_beyond_those_A": 3.48, "Voronoi_volume_A3": 14.1}, "nearest_atom_to_that_site_now_A": 2.2, "Si_to_that_A": 2.64, "over_the_lowest_form_eV": {"r²SCAN": 0.0}}, {"form": "B", "Si": {"height_A": -1.39, "neighbours_A": {"Ru": [2.42, 2.49, 2.5, 2.61, 2.65, 2.67, 2.7, 2.84], "Ti": [2.55]}, "next_atom_beyond_those_A": 3.57, "Voronoi_volume_A3": 14.7, "from_the_nearest_Ru_site_A": 0.2, "Bader_charge_e": 0.05}, "emptiest_Ru_site_before_it_was_emptied": {"height_A": -1.21, "neighbours_A": {"Ti": [2.41], "Ru": [2.59, 2.59, 2.63, 2.67, 2.67, 2.68, 2.68, 2.69, 2.75]}, "next_atom_beyond_those_A": 3.48, "Voronoi_volume_A3": 14.1}, "nearest_atom_to_that_site_now_A": 2.21, "Si_to_that_A": 2.61, "over_the_lowest_form_eV": {"r²SCAN": 0.04}}, {"form": "C", "Si": {"height_A": -1.17, "neighbours_A": {"Ru": [2.56, 2.58, 2.6, 2.64, 2.67, 2.75, 2.78, 2.89], "Ti": [2.72, 2.78, 2.95]}, "next_atom_beyond_those_A": 3.63, "Voronoi_volume_A3": 15.0, "from_the_nearest_Ru_site_A": 0.1, "Bader_charge_e": -0.24}, "emptiest_Ru_site_before_it_was_emptied": {"height_A": -1.11, "neighbours_A": {"Ti": [2.45, 3.07, 3.12], "Ru": [2.62, 2.66, 2.67, 2.67, 2.69, 2.7, 2.72, 2.74, 2.79]}, "next_atom_beyond_those_A": 3.69, "Voronoi_volume_A3": 14.2}, "nearest_atom_to_that_site_now_A": 2.28, "Si_to_that_A": 2.72, "over_the_lowest_form_eV": {"r²SCAN": 0.64}}, {"form": "D", "Si": {"height_A": -1.16, "neighbours_A": {"Ru": [2.56, 2.61, 2.62, 2.62, 2.66, 2.74, 2.74, 2.88], "Ti": [2.72, 2.76, 3.0]}, "next_atom_beyond_those_A": 3.68, "Voronoi_volume_A3": 15.0, "from_the_nearest_Ru_site_A": 0.13, "Bader_charge_e": -0.23}, "emptiest_Ru_site_before_it_was_emptied": {"height_A": -1.08, "neighbours_A": {"Ru": [2.64, 2.65, 2.68, 2.68, 2.7, 2.7, 2.72, 2.74, 2.8], "Ti": [2.68, 2.7, 3.03]}, "next_atom_beyond_those_A": 3.63, "Voronoi_volume_A3": 14.2}, "nearest_atom_to_that_site_now_A": 2.61, "Si_to_that_A": 2.76, "over_the_lowest_form_eV": {"r²SCAN": 1.02}}, {"form": "E", "Si": {"height_A": -1.17, "neighbours_A": {"Ru": [2.55, 2.61, 2.64, 2.64, 2.7, 2.72, 2.74, 2.88], "Ti": [2.75, 2.76, 3.03]}, "next_atom_beyond_those_A": 3.7, "Voronoi_volume_A3": 15.3, "from_the_nearest_Ru_site_A": 0.1, "Bader_charge_e": -0.24}, "emptiest_Ru_site_before_it_was_emptied": {"height_A": -1.08, "neighbours_A": {"Ru": [2.64, 2.65, 2.68, 2.68, 2.7, 2.7, 2.72, 2.74, 2.8], "Ti": [2.68, 2.7, 3.03]}, "next_atom_beyond_those_A": 3.63, "Voronoi_volume_A3": 14.2}, "nearest_atom_to_that_site_now_A": 2.62, "Si_to_that_A": 2.72, "over_the_lowest_form_eV": {"r²SCAN": 1.12}}], "lowest_form_over_the_lowest_state_of_Si_here_eV": {"r²SCAN": 1.47, "PBEsol": 1.61, "RPBE": 1.39}, "main_hops": [{"hop": 1, "between_forms": ["D", "E"], "atoms_that_move_A": [["Si", 2.78]], "Si_at_the_top": {"height_A": -1.18, "neighbours_A": {"Ru": [2.32, 2.35, 2.5, 2.73, 2.83], "Ti": [2.59]}, "next_atom_beyond_those_A": 3.06, "Voronoi_volume_A3": 17.6, "Bader_charge_e": 0.23}, "top_over_its_two_ends_eV": {"r²SCAN": [0.85, 0.75]}, "top_over_the_lowest_form_eV": {"r²SCAN": 1.87}}, {"hop": 2, "between_forms": ["E", "C"], "atoms_that_move_A": [["Ru", 2.67]], "Ru_at_the_top": {"height_A": -0.93, "neighbours_A": {"Si": [2.38], "Ti": [2.54, 2.66, 2.73], "Ru": [2.58, 2.66, 2.92, 3.0]}, "next_atom_beyond_those_A": 3.23, "Voronoi_volume_A3": 17.5, "Bader_charge_e": -0.8}, "top_over_its_two_ends_eV": {"r²SCAN": [0.96, 1.43]}, "top_over_the_lowest_form_eV": {"r²SCAN": 2.07}}], "lowest_route_along_[2-1-10]": {"hops_in_a_repeat": 19, "repeat_A": {"[2-1-10]": 5.41, "[01-10]": 9.37}, "highest_hop": 2, "migration_barrier_eV": {"r²SCAN": 2.07, "PBEsol": 2.14, "RPBE": 1.92}}, "lowest_route_along_[01-10]": {"hops_in_a_repeat": 19, "repeat_A": {"[2-1-10]": 5.41, "[01-10]": 9.37}, "highest_hop": 2, "migration_barrier_eV": {"r²SCAN": 2.07, "PBEsol": 2.14, "RPBE": 1.92}}}, {"defect": "Si as an interstitial, or on a site beside an interstitial Ru atom", "not_calculated": "The learned potential put this defect's forms, and any routes that it found, over 1 eV above another's."}], "result": {"in the perfect crystal": {"carried_in_r²SCAN_by": "Si in place of Ru, with one Ru vacancy", "activation_energy_eV": {"r²SCAN": 4.32, "PBEsol": 4.62, "RPBE": 4.02}}, "along [2-1-10]": {"carried_in_r²SCAN_by": "Si in place of Ru, with one Ru vacancy", "activation_energy_eV": {"r²SCAN": 3.55, "PBEsol": 3.74, "RPBE": 3.31}}, "along [01-10]": {"carried_in_r²SCAN_by": "Si in place of Ru, with one Ru vacancy", "activation_energy_eV": {"r²SCAN": 3.55, "PBEsol": 3.74, "RPBE": 3.31}}, "segregation_energy_eV_negative_if_bound": {"r²SCAN": -0.61, "PBEsol": -0.63, "RPBE": -0.59}, "easiest_top_over_the_lowest_state_in_the_perfect_crystal_eV": {"r²SCAN": 2.94, "PBEsol": 3.11, "RPBE": 2.72}, "easiest_direction_less_the_perfect_crystal_eV": {"r²SCAN": -0.77, "PBEsol": -0.88, "RPBE": -0.71}, "agreement": "The methods agree on the sign. In r²SCAN, PBEsol and RPBE the activation energy is lower along the interface. They span 0.17 eV, or 19% of the largest.", "with_the_segregation_energy_counted": {"about": "That difference plus the segregation energy is the change in the activation energy of the flux of Si, while it's dilute and in equilibrium with the perfect crystal. A strongly bound one soon fills its sites, and then gains less.", "easiest_direction_less_the_perfect_crystal_eV": {"r²SCAN": -1.38, "PBEsol": -1.51, "RPBE": -1.3}, "agreement": "The methods agree on the sign. In r²SCAN, PBEsol and RPBE that flux has a lower activation energy along the interface. They span 0.21 eV, or 14% of the largest."}, "log10_rates": {"about": "The common logarithm of (kT/h) exp(−E/kT), per second, with that activation energy as E. The prefactor is assumed, and entropies and correlation are left out, so it may be off by a few powers of ten.", "at_100_C": {"easiest direction": {"r²SCAN": -35.1, "PBEsol": -37.6, "RPBE": -31.8, "spread": 5.8}, "perfect crystal": {"r²SCAN": -45.5, "PBEsol": -49.5, "RPBE": -41.4, "spread": 8.1}}, "at_400_C": {"easiest direction": {"r²SCAN": -13.4, "PBEsol": -14.9, "RPBE": -11.6, "spread": 3.3}, "perfect crystal": {"r²SCAN": -19.2, "PBEsol": -21.4, "RPBE": -17.0, "spread": 4.4}}}}, "structures": {"of": "Si in place of Ru, with one Ru vacancy, at the interface, relaxed in r²SCAN", "cell_A": [[10.8172, 0.0, 0.0], [-5.4086, 9.368, 0.0], [5.4086, -3.1227, 22.3658]], "interface_at_z_A": 11.18, "symbols": "N N N N N N N N N N N N N Ti Ti Ti Ti Ti Ti Ti Ti Ti Ti Ti Ti Ti Ru Ru Ru Ru Ru Ru Ru Ru Ru Ru Ru Ru Ru Ru Ru Ru Ti Ti Ti Ti Ti Ti Ti Ti Ti Ti Ti Ti Ti N N N N N N N N N N N N N Ti Ti Ti Ti Ti Ti Ti Ti Ti Ti Ti Ti Ti N N N N N N N N N N N N N Ti Ti Ti Ti Ti Ti Ti Ti Ti Ti Ti Ti Ti Ru Ru Ru Ru Ru Ru Ru Ru Ru Ru Ru Ru Ru Ru Ru Ru Ru Ru Ru Ru Ru Ru Ru Ru Ru Ru Ru Ru Ru Ru Ru Ru Ru Ru Ru Ru Ru Ru Ru Ru Ru Ru Ru Ru Ru Ru Ru Ru Ru Ru Ru Ru Ru Ru Ru Ru Ru Ru Ru Ru Ru Ru Ru Ru Ru Ru Ru Ru Ru Ru Ru Ru Ru Ru Ru Ru Ru Ru Si", "lowest_form_A": [[9.99, 3.34, 18.35], [12.06, 1.21, 18.32], [2.09, 4.08, 18.36], [14.12, -0.96, 18.36], [4.12, 1.94, 18.35], [5.0, 4.84, 18.37], [0.02, 6.22, 18.4], [6.19, -0.24, 18.4], [7.04, 2.65, 18.37], [7.91, 5.51, 18.37], [8.33, -2.35, 18.4], [9.15, 0.51, 18.36], [11.24, -1.65, 18.35], [8.7, 2.21, 19.55], [10.82, 0.04, 19.5], [11.66, 2.86, 19.5], [12.87, -2.19, 19.55], [2.87, 0.72, 19.5], [3.78, 3.61, 19.55], [9.57, 5.0, 19.54], [4.91, -1.5, 19.53], [5.77, 1.47, 19.54], [6.65, 4.33, 19.54], [1.76, 5.74, 19.53], [7.88, -0.61, 19.53], [4.61, 6.52, 19.54], [1.18, 5.91, 21.86], [5.34, -1.08, 21.86], [3.97, 1.2, 21.75], [2.53, 3.52, 21.76], [3.86, 5.81, 21.76], [8.02, -1.2, 21.86], [6.76, 1.18, 21.76], [5.32, 3.51, 21.74], [6.6, 5.89, 21.74], [10.68, -1.15, 21.75], [9.41, 1.17, 21.76], [8.02, 3.59, 21.74], [9.32, 6.0, 21.76], [13.42, -1.06, 21.76], [12.06, 1.21, 21.77], [10.7, 3.58, 21.75], [7.54, 7.2, 12.29], [9.54, 5.04, 12.26], [5.03, -1.44, 12.33], [0.8, 2.92, 12.1], [1.66, 5.78, 12.32], [7.91, -0.75, 12.34], [3.01, 0.77, 12.32], [3.77, 3.66, 12.3], [4.61, 6.46, 12.29], [10.86, -0.07, 12.26], [5.86, 1.48, 12.29], [6.67, 4.33, 12.31], [8.7, 2.15, 12.29], [-1.63, 6.72, 13.48], [0.42, 4.54, 13.42], [1.26, 7.45, 13.51], [2.49, 2.44, 13.4], [3.33, 5.32, 13.49], [9.59, -1.2, 13.46], [4.61, 0.25, 13.49], [5.41, 3.15, 13.47], [6.28, 6.02, 13.47], [12.52, -0.47, 13.43], [7.48, 0.94, 13.5], [8.32, 3.82, 13.46], [10.42, 1.67, 13.37], [7.93, 5.52, 14.68], [10.01, 3.35, 14.62], [0.01, 6.24, 14.68], [12.07, 1.22, 14.6], [2.08, 4.08, 14.64], [2.92, 6.98, 14.68], [3.34, -0.96, 14.67], [4.17, 1.94, 14.67], [5.0, 4.83, 14.68], [11.25, -1.66, 14.66], [6.24, -0.24, 14.69], [7.07, 2.64, 14.68], [9.16, 0.49, 14.65], [9.58, 5.03, 15.91], [11.65, 2.88, 15.88], [1.67, 5.77, 15.92], [2.91, 0.73, 15.89], [3.74, 3.62, 15.9], [4.59, 6.5, 15.92], [5.0, -1.45, 15.93], [5.82, 1.45, 15.92], [6.66, 4.33, 15.92], [12.91, -2.16, 15.91], [7.91, -0.71, 15.93], [8.74, 2.16, 15.9], [10.83, 0.01, 15.88], [8.32, 3.83, 17.15], [10.4, 1.68, 17.14], [0.42, 4.57, 17.16], [12.49, -0.47, 17.15], [2.48, 2.42, 17.14], [3.33, 5.3, 17.16], [9.16, 6.72, 17.16], [4.57, 0.25, 17.17], [5.39, 3.14, 17.16], [6.25, 6.02, 17.16], [6.65, -1.92, 17.2], [7.48, 0.97, 17.16], [9.57, -1.19, 17.16], [10.67, 0.45, 1.6], [9.35, 2.78, 1.55], [8.0, 5.11, 1.53], [6.63, 7.46, 1.55], [2.58, 0.4, 1.59], [1.25, 2.78, 1.6], [-0.09, 5.11, 1.53], [-1.47, 7.43, 1.54], [5.27, 0.41, 1.54], [3.94, 2.77, 1.55], [2.6, 5.13, 1.54], [1.23, 7.46, 1.51], [7.96, 0.44, 1.53], [6.63, 2.77, 1.53], [5.29, 5.13, 1.53], [3.92, 7.48, 1.54], [9.31, -0.35, 3.66], [7.97, 2.0, 3.65], [6.63, 4.33, 3.66], [5.26, 6.67, 3.66], [1.21, -0.36, 3.68], [-0.14, 2.01, 3.68], [-1.48, 4.35, 3.67], [-2.84, 6.67, 3.66], [3.93, -0.37, 3.66], [2.59, 1.99, 3.68], [1.23, 4.35, 3.66], [-0.13, 6.68, 3.65], [6.62, -0.35, 3.65], [5.28, 1.98, 3.66], [3.93, 4.34, 3.67], [2.57, 6.68, 3.65], [7.96, 0.45, 5.82], [6.63, 2.78, 5.84], [5.26, 5.11, 5.84], [3.91, 7.45, 5.81], [10.66, 0.44, 5.8], [9.31, 2.79, 5.8], [7.97, 5.12, 5.83], [6.6, 7.44, 5.81], [2.57, 0.44, 5.81], [1.22, 2.79, 5.79], [-0.14, 5.13, 5.83], [-1.5, 7.46, 5.84], [5.27, 0.43, 5.84], [3.92, 2.76, 5.83], [2.56, 5.11, 5.84], [1.2, 7.46, 5.83], [9.31, -0.36, 7.9], [7.99, 2.01, 7.96], [6.62, 4.33, 7.97], [5.23, 6.66, 7.95], [11.99, -0.36, 7.86], [10.68, 2.05, 7.86], [9.31, 4.36, 7.97], [7.93, 6.69, 7.94], [3.88, -0.33, 7.94], [2.52, 2.01, 7.94], [1.2, 4.3, 7.95], [-0.17, 6.71, 7.95], [6.63, -0.34, 7.95], [5.28, 1.99, 7.95], [3.9, 4.3, 7.96], [2.54, 6.67, 7.94], [8.01, 0.44, 10.12], [6.68, 2.77, 10.11], [5.23, 5.05, 10.1], [3.82, 7.42, 10.09], [9.45, 2.85, 10.1], [7.92, 5.19, 10.1], [6.48, 7.46, 10.09], [2.39, 0.44, 10.04], [-0.1, 5.19, 10.07], [-1.56, 7.52, 10.09], [5.26, 0.37, 10.07], [3.91, 2.66, 10.09], [2.54, 5.09, 10.08], [1.2, 7.48, 10.07], [10.63, 0.59, 9.79]], "top_of_the_easiest_route_A": [[9.99, 3.34, 18.35], [12.06, 1.21, 18.32], [2.09, 4.08, 18.36], [14.12, -0.96, 18.36], [4.12, 1.94, 18.35], [5.0, 4.84, 18.37], [0.02, 6.22, 18.4], [6.19, -0.24, 18.4], [7.04, 2.65, 18.37], [7.91, 5.51, 18.37], [8.33, -2.35, 18.4], [9.15, 0.51, 18.36], [11.24, -1.65, 18.35], [8.7, 2.21, 19.55], [10.82, 0.04, 19.5], [11.66, 2.86, 19.5], [12.87, -2.19, 19.55], [2.87, 0.72, 19.5], [3.78, 3.61, 19.55], [9.57, 5.0, 19.54], [4.91, -1.5, 19.53], [5.77, 1.47, 19.54], [6.65, 4.33, 19.54], [1.76, 5.74, 19.53], [7.88, -0.61, 19.53], [4.61, 6.52, 19.54], [1.18, 5.91, 21.86], [5.34, -1.08, 21.86], [3.97, 1.2, 21.75], [2.53, 3.52, 21.76], [3.86, 5.81, 21.76], [8.02, -1.2, 21.86], [6.76, 1.18, 21.76], [5.32, 3.51, 21.74], [6.6, 5.89, 21.74], [10.68, -1.15, 21.75], [9.41, 1.17, 21.76], [8.02, 3.59, 21.74], [9.32, 6.0, 21.76], [13.42, -1.06, 21.76], [12.06, 1.21, 21.77], [10.7, 3.58, 21.75], [7.53, 7.26, 12.29], [9.55, 5.08, 12.32], [5.02, -1.42, 12.35], [0.78, 2.97, 12.32], [1.66, 5.82, 12.32], [7.89, -0.72, 12.32], [2.99, 0.82, 12.3], [3.74, 3.67, 12.31], [4.61, 6.48, 12.28], [10.84, -0.05, 12.3], [5.82, 1.45, 12.31], [6.65, 4.35, 12.24], [8.71, 2.18, 12.18], [-1.64, 6.76, 13.5], [0.4, 4.62, 13.49], [1.25, 7.47, 13.51], [2.48, 2.47, 13.45], [3.33, 5.34, 13.49], [9.57, -1.19, 13.47], [4.59, 0.27, 13.49], [5.41, 3.16, 13.44], [6.28, 6.03, 13.46], [12.52, -0.44, 13.44], [7.48, 0.98, 13.47], [8.31, 3.85, 13.48], [10.39, 1.69, 13.4], [7.92, 5.55, 14.66], [9.98, 3.38, 14.66], [0.01, 6.26, 14.68], [12.07, 1.23, 14.63], [2.08, 4.12, 14.68], [2.92, 7.01, 14.68], [3.34, -0.93, 14.67], [4.16, 1.96, 14.67], [5.01, 4.84, 14.66], [11.24, -1.65, 14.67], [6.23, -0.22, 14.68], [7.07, 2.67, 14.65], [9.15, 0.52, 14.63], [9.57, 5.05, 15.92], [11.64, 2.9, 15.9], [1.67, 5.79, 15.94], [2.91, 0.75, 15.9], [3.74, 3.64, 15.91], [4.59, 6.51, 15.92], [4.99, -1.42, 15.94], [5.82, 1.47, 15.92], [6.66, 4.34, 15.91], [12.9, -2.15, 15.91], [7.9, -0.7, 15.93], [8.73, 2.17, 15.9], [10.81, 0.02, 15.89], [8.32, 3.84, 17.15], [10.39, 1.68, 17.15], [0.41, 4.57, 17.17], [12.49, -0.46, 17.15], [2.48, 2.42, 17.15], [3.33, 5.31, 17.16], [9.15, 6.73, 17.17], [4.57, 0.25, 17.17], [5.39, 3.14, 17.16], [6.25, 6.03, 17.16], [6.65, -1.91, 17.2], [7.48, 0.98, 17.16], [9.56, -1.18, 17.17], [10.68, 0.43, 1.58], [9.35, 2.77, 1.56], [8.01, 5.09, 1.53], [6.63, 7.44, 1.55], [2.58, 0.39, 1.58], [1.26, 2.77, 1.59], [-0.09, 5.09, 1.53], [-1.46, 7.41, 1.53], [5.27, 0.39, 1.53], [3.95, 2.75, 1.55], [2.61, 5.12, 1.54], [1.24, 7.44, 1.51], [7.97, 0.42, 1.53], [6.63, 2.75, 1.52], [5.29, 5.11, 1.52], [3.93, 7.47, 1.54], [9.32, -0.38, 3.66], [7.98, 1.97, 3.65], [6.64, 4.31, 3.65], [5.28, 6.65, 3.66], [1.22, -0.39, 3.68], [-0.12, 1.98, 3.67], [-1.47, 4.32, 3.66], [-2.83, 6.64, 3.64], [3.94, -0.4, 3.65], [2.59, 1.96, 3.67], [1.25, 4.32, 3.66], [-0.11, 6.65, 3.66], [6.63, -0.38, 3.65], [5.29, 1.95, 3.65], [3.94, 4.31, 3.65], [2.58, 6.66, 3.66], [7.98, 0.4, 5.82], [6.63, 2.74, 5.83], [5.29, 5.07, 5.82], [3.93, 7.42, 5.84], [10.67, 0.4, 5.8], [9.34, 2.75, 5.8], [7.99, 5.08, 5.82], [6.62, 7.4, 5.82], [2.58, 0.38, 5.79], [1.23, 2.74, 5.8], [-0.1, 5.08, 5.79], [-1.49, 7.4, 5.83], [5.29, 0.37, 5.8], [3.94, 2.74, 5.8], [2.6, 5.07, 5.83], [1.23, 7.42, 5.83], [9.31, -0.38, 7.92], [8.01, 2.01, 7.9], [6.69, 4.29, 7.96], [5.27, 6.61, 7.95], [12.02, -0.4, 7.87], [10.67, 1.98, 7.88], [9.34, 4.29, 7.88], [7.94, 6.6, 7.93], [3.92, -0.42, 7.9], [2.59, 1.92, 7.87], [1.24, 4.26, 7.94], [-0.14, 6.62, 7.95], [6.63, -0.39, 7.94], [5.27, 1.91, 7.89], [3.95, 4.26, 7.94], [2.57, 6.61, 7.95], [7.97, 0.5, 10.12], [5.3, 5.03, 10.13], [3.83, 7.46, 10.1], [10.65, 0.43, 9.95], [8.45, 3.82, 10.26], [6.46, 7.52, 10.09], [2.55, 0.3, 9.98], [1.28, 2.66, 10.0], [-0.03, 5.08, 10.08], [-1.54, 7.37, 10.09], [5.21, 0.23, 10.11], [3.91, 2.62, 10.09], [2.61, 4.97, 10.11], [1.18, 7.42, 10.06], [6.42, 2.6, 9.95]]}, "run_times": ["search for forms and paths on the learned potential PET-MAD, 14 runs (95 to 187 atoms): 2 to 2,188 s each on 8 vCPUs (AMD EPYC, Intel Xeon).", "search for forms and paths on the learned potential PET-MAD, 2 runs (186 to 188 atoms): 1,750 to 9,778 s each on 16 vCPUs (AMD EPYC).", "r²SCAN relaxations of forms, paths and saddles in the DFT code, 42 runs (186 to 187 atoms): 220 to 4,473 s each on 16 vCPUs (AMD EPYC, AMD EPYC 9755, Intel Xeon, Intel Xeon 6975P-C, Intel Xeon Platinum 8175M, Intel Xeon Platinum 8259CL, Intel Xeon Platinum 8488C).", "r²SCAN single point, with a search for lower electronic states, in the DFT code, 8 runs (186 to 187 atoms): 76 to 93 s each on one H100.", "PBEsol stresses of the perfect crystal, for its lattice, in the DFT code (2 atoms): 13 s on 16 vCPUs (AMD EPYC).", "PBEsol single point, with a search for lower electronic states, in the DFT code, 4 runs (186 to 187 atoms): 42 to 51 s each on one H100.", "RPBE stresses of the perfect crystal, for its lattice, in the DFT code (2 atoms): 13 s on 16 vCPUs (AMD EPYC).", "RPBE single point, with a search for lower electronic states, in the DFT code, 4 runs (186 to 187 atoms): 43 to 52 s each on one H100.", "r²SCAN single point, with a search for lower electronic states, in the DFT code (187 atoms): 119 s on one H200.", "PBEsol single point, with a search for lower electronic states, in the DFT code (187 atoms): 71 s on one H200.", "RPBE single point, with a search for lower electronic states, in the DFT code (187 atoms): 74 s on one H200.", "r²SCAN relaxations of forms, paths and saddles in the DFT code, 6 runs (95 to 96 atoms): 233 to 588 s each on 8 vCPUs (AMD EPYC, AMD EPYC 9755).", "r²SCAN single point, with a search for lower electronic states, in the DFT code, 6 runs (95 to 96 atoms): 584 to 1,384 s each on 8 vCPUs (AMD EPYC, AMD EPYC 9755).", "PBEsol single point, with a search for lower electronic states, in the DFT code, 4 runs (95 to 96 atoms): 355 to 791 s each on 8 vCPUs (AMD EPYC, AMD EPYC 9755, Intel Xeon 6975P-C).", "RPBE single point, with a search for lower electronic states, in the DFT code, 4 runs (95 to 96 atoms): 338 to 709 s each on 8 vCPUs (AMD EPYC, AMD EPYC 9755)."]}